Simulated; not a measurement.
{"material": "amorphous SiO₂ on 4H-SiC(11-20), slab 3 of 3", "what": "A dielectric film's permittivity, and the inverse capacitance of its ideal interface, calculated in r²SCAN+rVV10", "check_against_measurements": "Neither the interface capacitance nor the permittivity was checked against measurements on such a channel. On six capacitors the same method's interface capacitance failed its check, doing worse than guessing. So it is only this model interface's, and shouldn't be taken for a real device's.", "starting_cell": "A slab has 17 Å of the channel, at r²SCAN's lattice from VASP, under 14 Å of the insulator, in a cell of 107 Å² with vacuum on both sides. Hydrogen closes the channel's back, and one of its deep planes is held. The film is one small network of tetrahedra, which stands in for the glass but repeats with the cell. Its own bonds all join a cation to an anion, hydrogen closes its top, and the interface is abrupt, with no interlayer. The channel has 16 cut bonds. By our own rule, those of its less electronegative atoms go to the film's anions, and any others to its cations. 16 networks were annealed by switching bonds under a model of springs. The learned potential PET-MAD relaxed 12 of low energy, of which 12 kept their bonds. r²SCAN in our DFT code (PAW, 500 eV) relaxed the lowest 3 of those to 0.04 eV/Å. The runs that made it aren't among those below.", "relaxation": "r²SCAN+rVV10 in our DFT code relaxed that cell again, to 0.01 eV/Å, on r²SCAN's lattice, at which it leaves the channel in slight tension (about 0.6% in Ge), with no spin and with only its lowest 3 Å held. No atom moved more than 0.46 Å. It wasn't searched for unstable modes.", "warnings": ["The channel is only about 2 to 3 nm thick, so it is a quantum well and not a wafer's inversion layer. The inverse capacitance includes the carriers' depth in it, and so depends on its thickness, on their sign and density, and on whether the interface holds them. In many such cells they spread through the whole well.", "The k-mesh is too coarse to resolve the subbands away from Γ, or any other valleys, and there is no spin–orbit coupling. Neither effect was tested.", "So small a cell of a glass gives only rough values."], "definitions": "The permittivity is along the film's normal. For a film of thickness t, 1/C per area is t/(ε ε₀) plus this one interface's inverse capacitance, and a capacitor's other interface adds its own. t counts from an arbitrary plane between the two sides, at the height 25.24 Å in the structure below, and each Å by which that plane is moved into the film adds 11.29/ε m²/F. A negative value only means that the film acts thinner than t. The added oxide thickness is the same quantity in Å of SiO₂. The channel's quantum capacitance is left out, and is a further term in series, which can be far larger.", "with_relaxed_ions": {"method": "r²SCAN+rVV10, on 3×3 k-points with 0.026 eV of Fermi–Dirac smearing. A charged sheet over the film draws in 3×10¹² holes per cm², and the values come from a straight line through the potential's change in the film. The ions relax in its field, at 0 K, with the film free along its normal and in shear but clamped in its plane. Constant forces cancel those that the first relaxation left.", "program": "Our DFT code (PAW, 500 eV)", "known_error": "The inverse capacitance depends on the model by several m²/F. Two of CaF₂ on Si(111), with 20 and 30 Å of Si, differ by 3.2. Four of SiO₂ on Si(001), with different bonding, were nearly 5 apart in a trial, which missed our bar of 2.9. The permittivity's error is unknown here. In thicker, unstrained crystalline films on metals it was a median of 4% from measurements, but four of five above 30 were 18 to 110% too high.", "warnings": ["Some of these results are doubtful; see the notes after them."], "errors_from_the_lines_bend_and_any_leak_alone": {"permittivity": 0.08, "inverse_capacitance_m2_per_F": 0.6}, "static_permittivity": 3.38, "inverse_interface_capacitance_m2_per_F": 3.8, "added_oxide_thickness_A": 1.3, "notes_on_the_results": {"warnings": ["The gate stack's results may be inaccurate because the permittivity varies by 2.2% near the middle of the film. Use a thicker film of one material."]}}, "with_frozen_ions": {"method": "r²SCAN+rVV10, on 3×3 k-points with 0.026 eV of Fermi–Dirac smearing. A charged sheet over the film draws in 3×10¹² holes per cm², and the values come from a straight line through the potential's change in the film. The ions are frozen.", "program": "Our DFT code (PAW, 500 eV)", "known_error": "The inverse capacitance depends on the model by several m²/F. Two of CaF₂ on Si(111), with 20 and 30 Å of Si, differ by 3.2. Four of SiO₂ on Si(001), with different bonding, were nearly 5 apart in a trial, which missed our bar of 2.9. The permittivity's error is unknown here. In thicker, unstrained crystalline films on metals it was 5% too high on average.", "errors_from_the_lines_bend_and_any_leak_alone": {"permittivity": 0.02, "inverse_capacitance_m2_per_F": 0.4}, "electronic_permittivity": 2.0, "inverse_interface_capacitance_m2_per_F": 6.2, "added_oxide_thickness_A": 2.2}, "structure": {"about": "As relaxed above.", "cell_in_the_plane_A": [[10.656, 0.0], [0.0, 10.071]], "symbols": "Si C Si C Si C Si C Si C Si C Si C Si C Si C Si C Si C Si C Si C Si C Si C Si C Si C Si C Si C Si C Si C Si C Si C Si C Si C Si C Si C Si C Si C Si C Si C Si C Si C Si C Si C Si C Si C Si C Si C Si C Si C Si C Si C Si C Si C Si C Si C Si C Si C Si C Si C Si C Si C Si C Si C Si C Si C Si C Si C Si C Si C Si C Si C Si C Si C Si C Si C Si C Si C Si C Si C Si C Si C Si C Si C Si C Si C Si C Si C Si C Si C Si C Si C Si C Si C Si C Si C Si C Si C Si C Si C Si C Si C Si C Si C Si C H H H H H H H H H H H H H H H H Si Si Si Si Si Si Si Si Si Si Si Si Si Si Si Si Si Si Si Si Si Si Si Si Si Si Si Si Si Si Si Si Si Si Si O O O O O O O O O O O O O O O O O O O O O O O O O O O O O O O O O O O O O O O O O O O O O O O O O O O O O O O O O O O O O O O O O O H H H H H H H H", "positions_A": "0.19 9.89 24.56; 0.01 1.67 24.67; 1.77 2.39 24.61; 1.64 4.27 24.69; 1.70 7.40 24.33; 1.92 9.23 24.54; 3.40 5.04 24.67; 3.46 6.94 24.65; 5.41 0.06 24.67; 5.36 1.95 24.72; 7.11 2.70 24.69; 7.05 4.58 24.81; 7.13 7.65 24.62; 7.19 9.52 24.83; 8.86 5.12 24.64; 8.88 6.98 24.63; 0.81 4.94 23.11; 0.80 6.82 22.91; 2.74 10.02 23.07; 2.68 1.84 23.09; 4.44 2.54 23.13; 4.38 4.45 23.14; 4.44 7.56 23.13; 4.53 9.46 23.12; 6.17 5.12 23.20; 6.22 7.00 23.10; 8.03 0.03 23.20; 7.96 1.93 23.16; 9.75 2.45 23.15; 9.70 4.35 23.14; 9.73 7.54 23.03; 9.81 9.41 23.07; 0.02 10.06 21.55; 10.65 1.88 21.59; 1.78 2.49 21.56; 1.76 4.37 21.58; 1.77 7.53 21.48; 1.80 9.42 21.54; 3.53 5.04 21.58; 3.55 6.94 21.57; 5.36 0.01 21.57; 5.33 1.91 21.59; 7.09 2.53 21.60; 7.06 4.42 21.64; 7.09 7.57 21.55; 7.14 9.46 21.62; 8.84 5.01 21.58; 8.84 6.91 21.53; 0.88 5.02 20.03; 0.88 6.91 19.97; 2.68 10.06 20.01; 2.67 1.88 20.02; 4.44 2.52 20.04; 4.42 4.41 20.04; 4.44 7.56 20.03; 4.46 9.44 20.04; 6.20 5.04 20.06; 6.21 6.94 20.03; 8.01 0.01 20.06; 7.99 1.90 20.06; 9.77 2.51 20.05; 9.75 4.40 20.05; 9.76 7.54 20.01; 9.78 9.43 20.02; 0.01 10.07 18.49; 10.65 1.89 18.50; 1.77 2.51 18.49; 1.77 4.40 18.50; 1.77 7.55 18.46; 1.78 9.43 18.48; 3.54 5.03 18.50; 3.55 6.93 18.49; 5.34 0.00 18.50; 5.33 1.90 18.50; 7.10 2.52 18.51; 7.09 4.41 18.52; 7.10 7.55 18.49; 7.11 9.44 18.51; 8.87 5.03 18.50; 8.87 6.92 18.48; 0.88 5.03 16.96; 0.88 6.92 16.93; 2.67 0.00 16.95; 2.66 1.89 16.95; 4.44 2.52 16.96; 4.44 4.40 16.96; 4.44 7.55 16.95; 4.45 9.44 16.96; 6.21 5.04 16.97; 6.21 6.93 16.96; 7.99 0.00 16.97; 7.99 1.89 16.97; 9.77 2.51 16.96; 9.76 4.40 16.96; 9.77 7.55 16.95; 9.77 9.44 16.95; 0.00 0.00 15.42; 0.00 1.89 15.42; 1.78 2.52 15.42; 1.77 4.40 15.42; 1.78 7.55 15.41; 1.78 9.44 15.41; 3.55 5.03 15.42; 3.55 6.93 15.42; 5.33 0.00 15.42; 5.33 1.89 15.42; 7.10 2.52 15.43; 7.10 4.40 15.43; 7.10 7.55 15.42; 7.11 9.44 15.43; 8.88 5.03 15.42; 8.88 6.93 15.41; 0.89 5.03 13.88; 0.89 6.93 13.87; 2.67 0.00 13.88; 2.66 1.89 13.88; 4.44 2.52 13.88; 4.44 4.40 13.89; 4.44 7.55 13.88; 4.44 9.44 13.88; 6.21 5.03 13.89; 6.22 6.93 13.88; 7.99 0.00 13.89; 7.99 1.89 13.89; 9.77 2.52 13.89; 9.77 4.40 13.89; 9.77 7.55 13.88; 9.77 9.44 13.88; 0.00 0.00 12.35; 0.00 1.89 12.35; 1.78 2.52 12.35; 1.78 4.40 12.34; 1.78 7.55 12.34; 1.78 9.44 12.34; 3.55 5.03 12.35; 3.55 6.93 12.34; 5.33 0.00 12.35; 5.33 1.89 12.35; 7.10 2.52 12.35; 7.10 4.40 12.35; 7.10 7.55 12.35; 7.10 9.44 12.35; 8.88 5.03 12.35; 8.88 6.93 12.34; 0.89 5.04 10.81; 0.89 6.93 10.81; 2.67 0.00 10.81; 2.66 1.89 10.81; 4.44 2.52 10.81; 4.44 4.40 10.81; 4.44 7.55 10.81; 4.44 9.44 10.81; 6.21 5.04 10.81; 6.22 6.93 10.81; 7.99 0.00 10.81; 7.99 1.89 10.81; 9.77 2.52 10.81; 9.77 4.40 10.81; 9.77 7.55 10.81; 9.77 9.44 10.81; 0.01 0.00 9.27; 0.00 1.89 9.27; 1.77 2.52 9.27; 1.78 4.41 9.27; 1.78 7.56 9.27; 1.78 9.44 9.27; 3.55 5.04 9.27; 3.55 6.93 9.27; 5.33 0.00 9.27; 5.33 1.89 9.27; 7.10 2.52 9.27; 7.10 4.41 9.27; 7.11 7.56 9.27; 7.10 9.44 9.27; 8.87 5.04 9.27; 8.88 6.93 9.27; 0.88 5.05 7.75; 0.87 6.92 7.76; 2.67 0.02 7.75; 2.68 1.89 7.77; 4.44 2.53 7.75; 4.47 4.39 7.77; 4.45 7.56 7.75; 4.41 9.42 7.77; 6.21 5.05 7.75; 6.20 6.92 7.77; 8.00 0.01 7.75; 8.01 1.89 7.77; 9.76 2.53 7.75; 9.79 4.39 7.77; 9.77 7.56 7.75; 9.74 9.42 7.77; 1.57 4.59 6.51; 1.37 7.29 6.87; 1.99 9.62 6.50; 2.18 2.26 6.87; 5.12 2.06 6.51; 3.95 4.73 6.87; 3.76 7.09 6.51; 4.93 9.77 6.87; 6.90 4.59 6.51; 6.70 7.29 6.87; 7.31 9.62 6.51; 7.51 2.26 6.87; 10.45 2.06 6.51; 9.28 4.73 6.87; 9.09 7.09 6.51; 10.26 9.77 6.87; 4.88 5.76 28.99; 4.92 0.48 32.59; 9.75 2.03 32.21; 2.03 5.09 29.06; 1.79 2.27 35.92; 8.84 10.01 34.29; 9.68 1.93 26.26; 7.77 9.88 26.68; 6.55 5.56 26.44; 5.93 4.19 35.01; 10.35 5.53 39.35; 1.85 2.85 30.97; 6.17 0.73 38.97; 6.41 7.71 38.63; 3.62 6.33 39.17; 7.19 6.52 30.85; 10.02 3.12 37.51; 0.49 9.49 36.13; 3.56 3.02 33.54; 8.41 7.14 28.12; 3.30 0.88 38.03; 5.64 6.97 35.81; 5.65 1.37 28.40; 3.31 0.36 30.08; 7.41 1.86 36.29; 3.22 8.54 25.78; 6.58 8.27 33.24; 0.40 0.58 38.92; 7.87 4.25 32.66; 10.09 7.46 26.00; 4.24 2.61 26.08; 7.10 1.98 30.97; 2.99 8.10 36.74; 2.79 7.85 28.79; 0.64 4.28 26.34; 6.49 7.67 31.75; 4.13 4.21 25.86; 8.08 5.62 31.84; 0.07 9.63 37.69; 1.13 0.82 35.63; 9.72 4.53 38.21; 2.01 0.79 39.01; 6.03 5.66 30.12; 9.94 7.18 27.60; 9.83 9.19 35.26; 3.69 0.09 31.63; 9.28 3.47 32.81; 5.18 6.79 39.13; 6.24 9.20 39.22; 3.03 2.06 36.94; 4.51 9.50 25.90; 3.61 4.79 29.28; 6.52 0.61 27.30; 1.56 4.86 27.53; 2.78 7.12 38.01; 9.83 4.85 25.93; 4.10 7.47 35.75; 2.95 3.32 32.07; 2.53 1.77 29.96; 6.21 7.02 25.81; 6.84 3.34 31.79; 6.95 1.05 37.60; 8.03 8.96 33.38; 6.62 2.14 29.44; 6.39 7.17 34.40; 6.41 7.76 37.00; 10.31 1.99 38.64; 2.43 9.17 29.62; 8.20 2.51 25.89; 2.31 2.93 34.55; 8.18 7.13 29.71; 4.62 1.22 38.87; 8.68 1.63 31.05; 7.24 4.50 34.11; 4.61 4.14 34.05; 4.76 2.43 27.58; 8.74 2.72 36.61; 5.36 9.30 33.49; 0.89 6.86 25.65; 7.77 8.48 27.49; 5.70 5.37 36.09; 4.66 0.38 29.18; 2.74 1.98 25.89; 10.19 9.07 25.80; 0.59 2.14 31.67; 7.84 5.80 27.41; 3.52 9.54 37.27; 6.19 2.81 35.81; 1.30 4.12 30.11; 0.08 2.88 27.06; 2.63 8.24 27.23; 9.12 0.66 27.12; 4.32 7.29 28.97; 7.76 0.81 35.11; 4.41 1.65 33.56; 1.58 8.31 35.97; 1.80 6.68 29.30; 0.67 3.24 36.55; 6.21 0.85 31.70; 9.73 0.91 33.36; 5.45 5.28 27.57; 6.80 1.42 40.10; -0.21 6.90 38.79; 9.48 5.52 40.54; 1.05 5.05 39.73; 7.67 7.13 39.11; 3.05 6.70 40.48; 10.56 10.09 40.18; 3.55 4.88 38.92"}, "run_times": ["r²SCAN+rVV10 relaxation of the stack in our DFT code (317 atoms): 482 s on 60 vCPUs (Intel Xeon).", "r²SCAN+rVV10 gating of the stack with frozen ions in our DFT code (317 atoms): 736 s on 32 vCPUs (AMD EPYC).", "r²SCAN+rVV10 gating of the stack with relaxed ions in our DFT code (317 atoms): 2,182 s on 60 vCPUs (Intel Xeon)."]}